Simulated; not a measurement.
{"title": "Diffusion of Na through NiSi₂, as an interstitial", "series": ["Guests in NiSi₂, between the sites", "Na in silicides, between the sites"], "method": "Plane-wave PAW DFT in our DFT code, in a neutral periodic cell of the ideal crystal, of fixed size, at 0 K, with no zero-point energy or spin–orbit coupling. The learned potential PET-MAD-S 1.6 proposed starting structures, and gives none of the values. r²SCAN relaxed them with quicker settings: a 2×2×2 k-mesh, a smearing of 0.2 eV, coarser grids, larger cores for a host's late metals, and plane waves that fade out around 390 eV. r²SCAN's energies are single points at those structures, on a 5×5×5 mesh (interpolated from a coarser one) with that cutoff at 510 eV and a search for lower electronic and magnetic states, and are extrapolated from a smearing of 0.1 eV to none. PBEsol, RPBE and optB86b-vdW gave single points on the coarse mesh, with spin only where r²SCAN has moments and with those structures stretched to each one's own lattice, and take r²SCAN's correction for the mesh.", "search": "The potential found 7 forms and tried 60 paths between them. r²SCAN then made 14 relaxations, screened the saddles that could matter by single points, and made 7 climbing-image elastic bands, from bent starts. No saddle's vibrations were calculated. The search lets the guest push out a host atom that stays near, but adds no other defect to the ideal crystal. This is diffusion through the perfect lattice, while in a real film grain boundaries are often much faster.", "definitions": "The migration barrier is the highest saddle of the lowest path found on which the guest can travel without end, over the defect's lowest form. The highest saddle over the guest's own element is the solution energy plus the barrier. The guest comes from body-centred cubic Na. A relaxation volume is by how much the defect would swell a free crystal, and directions are on the conventional cell's three axes.", "known_errors": "Interstitials' barriers in compounds haven't been checked against measurements. In tests, a final mesh 1.6 times as dense moved 9 barriers by 0.01 eV on average (0.4% of their size, and 0.03 eV at most), and 21 vacancies' formation energies by 0.03 eV on average (1.4% of their size, and 0.13 eV at most). Cells of twice the size moved 14 barriers by 0.09 eV on average (3.0% of their size, and 0.39 eV at most), and 12 vacancies' formation energies by 0.07 eV on average (2.3% of their size, and 0.29 eV at most). VASP in our DFT code's place moved 7 barriers by 0.01 eV on average (0.3% of their size, and 0.02 eV at most), and 4 vacancies' formation energies by 0.01 eV on average (0.3% of their size, and 0.02 eV at most). The search can miss a lower path or form. Of 53 routes that a test searched again, twice as hard and with other potentials, 4 ended with a saddle or a resting form over 0.1 eV lower, and 2 with one that much higher, by up to 23% of the barrier. ", "host": {"name": "NiSi₂", "structure": "fluorite", "space_group": "Fm-3m (225)", "r²SCAN lattice constants, Å": [5.386, 5.386, 5.386], "r²SCAN bulk modulus, GPa": 161, "supercell": "192 sites, at least 15.23 Å from their images", "formation energy, eV per atom": {"r²SCAN": -0.35, "PBEsol": -0.45, "RPBE": -0.31, "optB86b-vdW": -0.33}, "r²SCAN mean Bader charges, e": {"Ni": -0.97, "Si": 0.49}, "r²SCAN chemical potentials, in eV from the pure elements'": {"Ni-rich (where Si vacancies cost nothing)": {"Ni": -0.71, "Si": -0.17}, "Si-rich": {"Ni": -1.05, "Si": 0.0}}}, "values": {"migration barrier, eV": {"r²SCAN": 2.31, "PBEsol": 2.14, "RPBE": 1.95, "optB86b-vdW": 2.14}, "solution energy, eV": {"r²SCAN": 3.48, "PBEsol": 3.24, "RPBE": 3.19, "optB86b-vdW": 2.99}, "highest saddle over the guest's own element, eV": {"r²SCAN": 5.8, "PBEsol": 5.38, "RPBE": 5.14, "optB86b-vdW": 5.13}, "directions": "That barrier is for travel in all three dimensions.", "agreement": "r²SCAN, PBEsol, RPBE and optB86b-vdW put the migration barrier from 1.95 to 2.31 eV, a spread of 16% of r²SCAN's value."}, "rates": {"about": "Each is log₁₀ of a rate in s⁻¹, as ν exp(−E/kT) with that functional's energy. ν is 6.4 THz, the frequency in a sine-shaped well of the limiting hop's r²SCAN height, length and mass. That leaves out the entropy and the number of equivalent hops, which can add two or more decades, and an error of 0.1 eV is 0.75 decades at 400 °C.", "one interstitial's passages over the highest saddle": {"100 °C": {"r²SCAN": -18.4, "PBEsol": -16.1, "RPBE": -13.6, "optB86b-vdW": -16.1}, "400 °C": {"r²SCAN": -4.5, "PBEsol": -3.2, "RPBE": -1.8, "optB86b-vdW": -3.2}, "800 °C": {"r²SCAN": 1.9, "PBEsol": 2.8, "RPBE": 3.6, "optB86b-vdW": 2.8}}}, "the lowest form, in r²SCAN": {"form": "The guest lies off the sites, 2.33 Å from the nearest.", "guest's nearest atoms' distances, Å": {"Si": [2.48, 2.48, 2.48, 2.48, 2.48, 2.48, 2.48, 2.48], "Ni": [2.72, 2.72, 2.72, 2.72, 2.72, 2.72]}, "guest's Bader charge, e": 0.74, "guest's Bader volume, Å³": 5.5, "guest's moment, μB": 0.0, "relaxation volume, Å³": 17.3, "atoms around the guest (x y z from it, Å)": "Si 1.43 1.43 1.43; Si -1.43 -1.43 -1.43; Si 1.43 1.43 -1.43; Si 1.43 -1.43 1.43; Si -1.43 1.43 1.43; Si 1.43 -1.43 -1.43; Si -1.43 1.43 -1.43; Si -1.43 -1.43 1.43; Ni -2.72 0.00 0.00; Ni 0.00 0.00 2.72; Ni 0.00 -2.72 0.00; Ni 0.00 0.00 -2.72; Ni 0.00 2.72 0.00; Ni 2.72 0.00 0.00"}, "the highest saddle, in r²SCAN": {"on a hop in which": "an atom of Si moves 2.34 Å and the guest moves 2.25 Å", "guest's nearest atoms' distances, Å": {"Ni": [2.36, 2.47, 2.47], "Si": [2.42, 2.42, 2.51, 2.54, 2.96, 3.05, 3.05]}, "guest's Bader charge, e": 0.74, "guest's Bader volume, Å³": 6.3, "guest's moment, μB": 0.0, "relaxation volume, Å³": 21.2, "atoms around the guest (x y z from it, Å)": "Ni 2.07 -0.80 0.80; Si 0.65 -2.20 -0.76; Si 0.65 0.76 2.20; Ni -0.88 2.18 0.74; Ni -0.89 -0.74 -2.18; Si -0.47 1.75 -1.74; Si -2.35 0.69 -0.69; Si 0.59 -2.05 2.05; Si -2.15 0.70 2.04; Si -2.15 -2.04 -0.70; Si 3.15 0.65 -0.65; Ni 1.86 2.05 -2.05"}, "path": {"about": "Energies here are r²SCAN's with the quicker settings, over form A, which is the lowest with the final ones. These hops can be repeated without end, and each round advances the guest by 3.81 Å along [1 0 -1] on average.", "forms": {"A": {"energy, eV": 0.0, "form": "The guest lies off the sites, 2.33 Å from the nearest."}, "B": {"energy, eV": 1.59, "form": "The guest is on a site of Si, 0.12 Å from its centre. An atom of Si (2.5 Å from the guest) lies off the sites, 2.27 Å from an atom of Si."}}, "hops": [{"from": "A", "to": "B", "in which": "an atom of Si moves 2.34 Å and the guest moves 2.25 Å", "top, eV": 2.31}, {"from": "B", "to": "B", "in which": "an atom of Si moves 0.78 Å", "top, eV": 1.62}, {"from": "B", "to": "A", "in which": "an atom of Si moves 2.34 Å and the guest moves 2.25 Å", "top, eV": 2.31}]}, "run_times": ["r²SCAN relaxation of the perfect supercell, in our DFT code (192 atoms): 103 s on 16 vCPUs (AMD EPYC).", "r²SCAN single points at the full cutoff, on the fine mesh with a search for lower electronic states, and on the coarse mesh, in our DFT code, 3 runs (192 to 193 atoms): 62 to 70 s each on one H100.", "single points in PBEsol, RPBE, optB86b-vdW, in our DFT code, 2 runs (192 to 193 atoms): 13 to 30 s each on one H100.", "relaxations of a reference crystal or molecule in each functional, in our DFT code, 8 runs (1 to 8 atoms): 6 to 19 s each on 8 vCPUs (AMD EPYC).", "a search for forms and paths with the learned potential PET-MAD-S 1.6, which only proposes structures (193 atoms): 2,374 s on 16 vCPUs (AMD EPYC).", "a stretch of the search for the lowest path, which is many r²SCAN relaxations and elastic bands, in our DFT code (193 atoms): 297 s on one H100."]}